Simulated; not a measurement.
{"series": "Selective deposition: HfCl₄ [hafnium tetrachloride] on a layer of each inhibitor on hydroxylated monoclinic ZrO₂(-111), with 4.5 bridging OH per nm²", "what_changes": "the inhibitor", "about": "These values are gathered from the members' own records, and the series may have further members that aren't given here. A pair of members is compared in the methods that have both. The methods disagree on it if two put it in opposite orders, each by more than any stated margin, and it's otherwise too close to tell if one is within that margin. Signs are counted likewise. A percentage is null where the mean size is within the margin. Agreement between methods doesn't show that they're right.", "quantities": [{"quantity": "the energy of the fastest reaction's top on the full layer, from the reactants, in eV"}, {"quantity": "the whole precursor's adsorption energy on the layer with one molecule missing, in eV", "methods_and_checks": ["Plane-wave PAW DFT on slabs in the DFT code. Learned potentials proposed the structures, r²SCAN+rVV10 converged them, and any other method is a single point on those. Energies have no zero-point terms. Each member has the fastest of its searched reactions, by transition-state theory at 250 °C and 10 Pa, so the sort can change along the series. A product can fall back until its by-product leaves, or until a further step uses it up, which is assumed to take a second. An H atom that splits off an arriving molecule on a metal is assumed not to return. The layer is one packing in a small periodic cell, on an ideal slab, and a missing molecule repeats in every cell. A real layer has a range of gaps, and boundaries and dirt, and can spread aside to make room. A co-reactant can also change it, as by hydrolysing a silane's remaining ligands. So these numbers don't say whether a real film grows. No barrier in a layer has been checked against a measurement. Forty cases on layers were searched again, from another seed and with twice the effort. In r²SCAN+rVV10, 76 bound states moved by 0.06 eV on average (5% of the binding), and three were lower by 0.2 to 0.9 eV. 126 reactions' tops moved by 0.15 eV (13% of their mean distance from the gas's level): 12 were lower by 0.2 to 1.3 eV, and 14 higher by 0.2 to 1.0. So the fastest rate at 250 °C moved over a hundredfold on 17 of 75 faces. Both searches share their potentials and their rules for sites, and can miss the same path. These are calculated steps on ideal slabs, and no forecast of whether or where a film grows, even where the methods agree. A rule that we built on such steps called 22 of 50 published cases of selective deposition rightly (44%), where always saying “no selectivity” gets 25."], "members": [{"member": "AcOH [acetic acid]", "r²SCAN+rVV10": -2.3, "rev-vdW-DF2": -1.85, "optB88-vdW": -2.16, "HSE06-D3(BJ)": -2.52, "ωB97M-V": -2.6}, {"member": "BuSH [butanethiol]", "r²SCAN+rVV10": -2.77, "rev-vdW-DF2": -2.36, "optB88-vdW": -2.56, "HSE06-D3(BJ)": -3.19, "ωB97M-V": -3.01}, {"member": "Si(nPr)(OMe)₃ [trimethoxy(propyl)silane]", "r²SCAN+rVV10": -3.21, "rev-vdW-DF2": -2.72, "optB88-vdW": -3.04, "HSE06-D3(BJ)": -3.56, "ωB97M-V": -3.52}, {"member": "SiMe₂(NMe₂)₂ [bis(dimethylamino)dimethylsilane]", "r²SCAN+rVV10": -3.29, "rev-vdW-DF2": -2.75, "optB88-vdW": -3.03, "HSE06-D3(BJ)": -3.61, "ωB97M-V": -3.58}, {"member": "SiMe₃(NMe₂) [(dimethylamino)trimethylsilane]", "r²SCAN+rVV10": -2.27, "rev-vdW-DF2": -1.73, "optB88-vdW": -1.96, "HSE06-D3(BJ)": -2.56, "ωB97M-V": -2.6}, {"member": "aniline", "r²SCAN+rVV10": -2.91, "rev-vdW-DF2": -2.44, "optB88-vdW": -2.69, "HSE06-D3(BJ)": -3.28, "ωB97M-V": -3.19}]}, {"quantity": "the energy of the fastest reaction's top on the layer with one molecule missing, from the reactants, in eV"}, {"quantity": "the whole precursor's adsorption energy on the full layer, in eV", "methods_and_checks": ["Plane-wave PAW DFT on slabs in the DFT code. Learned potentials proposed the structures, r²SCAN+rVV10 converged them, and any other method is a single point on those. Energies have no zero-point terms. Each member has the fastest of its searched reactions, by transition-state theory at 250 °C and 10 Pa, so the sort can change along the series. A product can fall back until its by-product leaves, or until a further step uses it up, which is assumed to take a second. An H atom that splits off an arriving molecule on a metal is assumed not to return. The layer is one packing in a small periodic cell, on an ideal slab, and a missing molecule repeats in every cell. A real layer has a range of gaps, and boundaries and dirt, and can spread aside to make room. A co-reactant can also change it, as by hydrolysing a silane's remaining ligands. So these numbers don't say whether a real film grows. No barrier in a layer has been checked against a measurement. Forty cases on layers were searched again, from another seed and with twice the effort. In r²SCAN+rVV10, 76 bound states moved by 0.06 eV on average (5% of the binding), and three were lower by 0.2 to 0.9 eV. 126 reactions' tops moved by 0.15 eV (13% of their mean distance from the gas's level): 12 were lower by 0.2 to 1.3 eV, and 14 higher by 0.2 to 1.0. So the fastest rate at 250 °C moved over a hundredfold on 17 of 75 faces. Both searches share their potentials and their rules for sites, and can miss the same path. These are calculated steps on ideal slabs, and no forecast of whether or where a film grows, even where the methods agree. A rule that we built on such steps called 22 of 50 published cases of selective deposition rightly (44%), where always saying “no selectivity” gets 25."], "members": [{"member": "BuSH [butanethiol]", "r²SCAN+rVV10": -2.56, "rev-vdW-DF2": -2.16, "optB88-vdW": -2.37, "HSE06-D3(BJ)": -2.98, "ωB97M-V": -2.81}, {"member": "Si(nPr)(OMe)₃ [trimethoxy(propyl)silane]", "r²SCAN+rVV10": -0.42, "rev-vdW-DF2": -0.32, "HSE06-D3(BJ)": -0.56}, {"member": "SiMe₂(NMe₂)₂ [bis(dimethylamino)dimethylsilane]", "r²SCAN+rVV10": -0.37, "rev-vdW-DF2": -0.31, "optB88-vdW": -0.47, "HSE06-D3(BJ)": -0.48, "ωB97M-V": -0.41}, {"member": "SiMe₃(NMe₂) [(dimethylamino)trimethylsilane]", "r²SCAN+rVV10": -0.35, "rev-vdW-DF2": -0.3, "optB88-vdW": -0.46, "HSE06-D3(BJ)": -0.47, "ωB97M-V": -0.4}, {"member": "aniline", "r²SCAN+rVV10": -1.58, "rev-vdW-DF2": -1.23, "optB88-vdW": -1.47, "HSE06-D3(BJ)": -1.93, "ωB97M-V": -2.01}]}]}